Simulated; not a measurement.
{"material": "Fm-3m Rh₂P(100) on I4mm BaSrTi₂O₆(110) [perovskite (100)]", "family": "metals on semiconductors and insulators", "design": {"substrate": "BaSrTi2O6", "film": "Rh2P", "fit": 1}, "method": "One abrupt interface between two stoichiometric slabs in vacuum, at 0 K, with the film strained to the substrate. Indices are on the axes of each space group's standard setting. Each crystal was relaxed beforehand in r²SCAN+rVV10 in VASP. The learned potential PET-MAD ranked its faces and endings, and with D3 chose the arrangement, and but for magnetic metals and some other magnets set the film's thinning and inner displacements and each slab's far face, which DFT holds as they are. r²SCAN+rVV10 in our DFT code (PAW, 480 eV, dipole correction) relaxed up to 6 Å on each side of the interface, and the same atoms of each slab alone, for up to three pairs of endings. The values are those of the pair with the highest work of separation less the cost of its two cuts, which is the potential's less what the bare slabs gain in DFT. Band edges are those of the unstrained bulk crystals in HSE06, plus any spin–orbit shift from r²SCAN in VASP, lined up by the atoms' potentials in each slab's middle, and followed to the interface along any field there.", "check_against_measurements": {"summary": "The barriers were compared with published measurements on 249 pairs, whatever face was measured and with a pair's two barriers related by its measured gap, and were 0.45 eV off for electrons and 0.53 for holes (root mean square), with the largest misses on wide gaps. Their differences between two substrates under one metal beat predicting none, though for electrons only narrowly without the gaps of over 5 eV, but those between two metals on one substrate didn't: they were 0.44 eV off against 0.38, though 70% of those measured at 0.2 eV or more had the right sign. The works were compared with those of 62 pairs, mostly from liquid drops on ceramics or glass and then raised by 28% (the median by which the solid metals' calculated surface energies exceed their liquids' measured surface tensions), and were 0.76 J/m² too high on average, most of all on nitrides, SiC and diamond, and their differences were worse than predicting none (1.04 against 0.54 J/m²). The dipole is unchecked. Where two metals' barriers were calculated to differ by 0.65 eV or more, the measured difference was typically a third of that, so a ranking of metals is the calculation's, and may not hold in real contacts. The 25 electron barriers that were calculated at 0.6 eV or less, with 1.5 eV or more for holes, were 0.5 eV too low on average. About a fifth of the library was added after this comparison: most of its magnets, ordered alloys and semimetals, every crystal of over 24 atoms, and those with Pr, Nd or a noble gas. Eleven electron barriers with those metals, seven of them Cr's, were then 0.77 eV off, or 0.43 without Cr on BN, which was 2.2 eV too low. Three more were stopped unfinished.", "properties": {"electron barrier": {"bar": "missed, with an error in a change of substrate of 0.63 eV, against a bar of 0.40 and 1.31 for predicting no change", "least_change_taken_as_resolved": "0.65 eV"}, "hole barrier": {"bar": "missed, with an error in a change of substrate of 0.80 eV, against a bar of 0.40 and 1.71 for predicting no change", "least_change_taken_as_resolved": "0.8 eV"}}, "failed": {"a barrier's change between two metals on one substrate": "an error of 0.44 eV, against a bar of 0.40 and 0.38 for predicting no change", "work of separation": "an error in a change of 1.04 J/m², against a bar of 0.45 and 0.54 for predicting no change"}}, "known_limit": "Against measurements of liquid metals on crystals with a gap, this method's works of separation did worse than predicting no change. They are those of ideal, clean faces, and can be many times the measured ones, above all on diamond, SiC and nitrides. Our DFT code often warns that a k-mesh, which is shifted off Γ, lacks the crystal's symmetry. For 107 bulk crystals with that warning, the HSE06 gaps were within 0.1 eV of VASP's. Its effect on the slabs is untested.", "warnings": ["BaSrTi₂O₆ is a small ordered cell, which stands for a crystal whose mixed atoms are usually disordered. Its gap and band edges may differ from a random one's by a few tenths of an eV.", "Nothing tests how far the two crystals would react in time, or whether this interface could be grown. Other faces, endings or oxygen contents can give very different values."], "substrate": {"formula": "BaSrTi2O6", "space_group": "I4mm", "lattice_lengths_A": [5.577, 5.577, 7.928], "face": "(110)", "cells_in_the_ending": 1, "outer_planes_before_relaxing": "Ti₂O₄, BaSrO₂ at 2.0 Å", "on_the_relaxed_bare_face": "each element's outermost atom lies at a depth of 0.0 Å for O, 0.1 Å for Ti, 1.8 Å for Sr and 1.9 Å for Ba", "hse06_gap_eV": 3.31, "r2scan_rvv10_gap_without_spin_orbit_coupling_eV": 2.23, "spin_orbit_coupling_included": true, "bare_ionisation_energy_eV": 7.32, "bare_electron_affinity_eV": 4.01}, "film": {"formula": "Rh2P", "space_group": "Fm-3m", "lattice_lengths_A": [5.498, 5.498, 5.498], "face": "(100)", "cells_in_the_ending": 1, "outer_planes_before_relaxing": "Rh₂, P at 1.4 Å, Rh₂ at 2.7 Å", "on_the_relaxed_bare_face": "each element's outermost atom lies at a depth of 0.0 Å for Rh and 1.2 Å for P", "note": "The lattice lengths are the unstrained crystal's, and the bare levels the strained film's.", "bare_work_function_eV": 4.65}, "fit": "2 cells of Rh₂P(100) on 1 of BaSrTi₂O₆(110), with [010] along [1-11], in 31.3 Å² and 80 atoms; the film is strained by +2.0% and +1.4% in the plane and −0.4% along its normal", "values": {"electron_barrier_eV": 0.85, "hole_barrier_eV": 2.46, "work_of_separation_J_per_m2": 2.99, "shortest_distance_across_A": 2.1, "interface_dipole_eV": -0.21}, "standard_errors": {}, "definitions": {"electron_barrier_eV": "The substrate's conduction edge less the Fermi level.", "hole_barrier_eV": "The Fermi level less the substrate's valence edge.", "work_of_separation_J_per_m2": "The energy to part the interface into two relaxed slabs, with the film still strained.", "shortest_distance_across_A": "The shortest distance between an atom of the substrate and one of the film.", "interface_dipole_eV": "How far joining raises the film's levels against the substrate's, from where a common vacuum level puts them."}, "search": ["the learned potential PET-MAD, with D3's dispersion, relaxed 32 placings of 4 pairs of endings, and has a work of separation of 3.20 J/m² for this one", "BaSrTi₂O₆ ends, before relaxing and in one cell of its face, in Ti₂O₄, BaSrO₂ at 2.0 Å", "Rh₂P ends, before relaxing and in one cell of its face, in Rh₂, P at 1.4 Å, Rh₂ at 2.7 Å", "BaSrTi₂O₆'s indices are on its ordered cell's axes, and its (110) is the (100) face of its parent perovskite"], "other_endings": ["in the same DFT with BaSrTi₂O₆ ending in BaSrO₂, Ti₂O₄ at 2.0 Å and Rh₂P ending in P, Rh₂ at 1.4 Å, P at 2.7 Å, which ranks 1.39 J/m² behind: electron barrier 0.13 eV, hole barrier 3.18 eV, dipole +3.86 eV and work of separation 1.70 J/m², with a bare ionisation energy of 4.17 eV for BaSrTi₂O₆, a bare work function of 4.85 eV for Rh₂P and P–O nearest across (its joined cell's furthest atom, of P, moved 0.18 Å; less sure, for charge in r²SCAN's own bands)"], "bonding": "shortest distance across 2.10 Å (Rh–O, the film's atom first); contacts within 1.17 times their covalent radii and 0.7 Å of both atoms' shortest: Rh–O 12.8 per nm² at 2.10 Å", "structure": {"cell_A": [[5.592, 0.0, 0.0], [-0.029, 5.591, 0.0], [0.0, 0.0, 44.8]], "symbols": "Ba Sr O O O Ti Ti O O O Ba Sr O O O Ti Ti O O O Ba Sr O O O Ti Ti O O O Ba Sr O O O Ti Ti O O O Ba Sr O O O Ti Ti O O O P Rh Rh P Rh Rh P Rh Rh P Rh Rh P Rh Rh P Rh Rh P Rh Rh P Rh Rh P Rh Rh P Rh Rh", "substrate_atoms": 50, "positions_from_the_learned_potential_A": [[2.77, 2.82, 6.55], [0.0, 0.01, 6.84], [2.72, 0.03, 6.56], [5.54, 2.87, 6.56], [1.34, 4.23, 8.5], [2.79, 0.01, 8.46], [-0.01, 2.8, 8.46], [4.12, 4.24, 8.48], [1.35, 1.45, 8.49], [4.15, 1.43, 8.47], [5.57, 0.02, 10.52], [2.78, 2.81, 10.51], [5.51, 2.84, 10.49], [2.75, 0.06, 10.49], [4.13, 1.45, 12.44], [-0.01, 2.79, 12.45], [2.77, 5.59, 12.45], [1.33, 1.46, 12.45], [4.11, 4.25, 12.45], [1.32, 4.25, 12.45], [2.76, 2.82, 14.42], [5.58, 0.01, 14.42], [2.74, 0.05, 14.42], [5.53, 2.85, 14.42], [1.32, 4.25, 16.38], [2.77, 5.59, 16.39], [-0.01, 2.79, 16.39], [4.11, 4.25, 16.39], [1.33, 1.46, 16.39], [4.13, 1.45, 16.39], [5.57, 0.02, 18.36], [2.77, 2.8, 18.36], [5.52, 2.84, 18.36], [2.75, 0.06, 18.36], [4.16, 1.46, 20.32], [5.55, 2.77, 20.32], [2.74, 5.56, 20.32], [1.35, 1.48, 20.32], [4.11, 4.25, 20.32], [1.33, 4.27, 20.33], [2.74, 2.82, 22.29], [5.56, 0.02, 22.32], [2.75, 0.05, 22.29], [5.54, 2.85, 22.29], [1.32, 4.25, 24.19], [2.75, 0.04, 24.26], [5.54, 2.83, 24.27], [4.15, 4.25, 24.18], [1.33, 1.42, 24.18], [4.16, 1.43, 24.19], [2.74, 2.83, 38.25], [4.13, 4.23, 37.08], [4.14, 1.43, 37.09], [2.75, 0.03, 35.7], [1.33, 4.22, 34.36], [4.13, 4.22, 34.36], [2.74, 2.82, 33.0], [4.13, 4.22, 31.63], [1.33, 4.22, 31.64], [2.75, 0.03, 30.27], [1.33, 4.22, 28.91], [1.35, 1.43, 28.91], [2.74, 2.83, 27.54], [4.13, 4.23, 26.25], [1.33, 4.23, 26.26], [5.55, 0.03, 38.25], [1.35, 1.43, 37.08], [1.33, 4.23, 37.09], [5.53, 2.83, 35.7], [4.14, 1.43, 34.36], [1.34, 1.43, 34.36], [5.55, 0.03, 33.0], [1.35, 1.43, 31.63], [4.14, 1.43, 31.64], [5.53, 2.83, 30.27], [4.14, 1.43, 28.91], [4.13, 4.22, 28.91], [5.55, 0.03, 27.55], [1.35, 1.43, 26.25], [4.15, 1.43, 26.26]], "relaxed_positions_A": [[2.77, 2.82, 6.55], [0.0, 0.01, 6.84], [2.72, 0.03, 6.56], [5.54, 2.87, 6.56], [1.34, 4.23, 8.5], [2.79, 0.01, 8.46], [-0.01, 2.8, 8.46], [4.12, 4.24, 8.48], [1.35, 1.45, 8.49], [4.15, 1.43, 8.47], [5.57, 0.02, 10.52], [2.78, 2.81, 10.51], [5.51, 2.84, 10.49], [2.75, 0.06, 10.49], [4.13, 1.45, 12.44], [-0.01, 2.79, 12.45], [2.77, 5.59, 12.45], [1.33, 1.46, 12.45], [4.11, 4.25, 12.45], [1.32, 4.25, 12.45], [2.76, 2.82, 14.42], [5.58, 0.01, 14.42], [2.74, 0.05, 14.42], [5.53, 2.85, 14.42], [1.32, 4.25, 16.38], [2.77, 5.59, 16.39], [-0.01, 2.79, 16.39], [4.11, 4.25, 16.39], [1.33, 1.46, 16.39], [4.13, 1.45, 16.39], [5.57, 0.02, 18.36], [2.77, 2.8, 18.36], [5.52, 2.84, 18.36], [2.75, 0.06, 18.36], [4.14, 1.46, 20.32], [5.57, 2.78, 20.32], [2.76, 5.57, 20.32], [1.33, 1.47, 20.32], [4.11, 4.26, 20.33], [1.33, 4.25, 20.33], [2.75, 2.83, 22.29], [5.56, 0.02, 22.32], [2.75, 0.05, 22.29], [5.53, 2.85, 22.29], [1.32, 4.25, 24.18], [2.76, 0.04, 24.24], [5.54, 2.83, 24.24], [4.15, 4.25, 24.18], [1.33, 1.42, 24.18], [4.16, 1.42, 24.18], [2.74, 2.83, 38.28], [4.13, 4.23, 37.12], [4.15, 1.44, 37.12], [2.75, 0.04, 35.73], [1.33, 4.23, 34.39], [4.13, 4.23, 34.39], [2.74, 2.83, 33.03], [4.13, 4.23, 31.67], [1.33, 4.23, 31.67], [2.75, 0.03, 30.32], [1.34, 4.23, 28.93], [1.35, 1.43, 28.94], [2.74, 2.83, 27.58], [4.13, 4.23, 26.28], [1.34, 4.23, 26.28], [5.55, 0.04, 38.28], [1.35, 1.44, 37.12], [1.34, 4.23, 37.12], [5.54, 2.83, 35.73], [4.14, 1.43, 34.39], [1.35, 1.43, 34.39], [5.55, 0.03, 33.03], [1.35, 1.43, 31.67], [4.14, 1.43, 31.67], [5.54, 2.83, 30.32], [4.14, 1.43, 28.93], [4.13, 4.23, 28.94], [5.55, 0.03, 27.58], [1.35, 1.43, 26.28], [4.15, 1.43, 26.28]], "largest_force_eV_per_A": 0.009}, "run_times": ["structure search with the learned potential PET-MAD and D3 (80 atoms): 221 s on 16 vCPUs (Intel Xeon).", "r²SCAN+rVV10 potentials and edges of a bulk crystal in our DFT code (10 atoms): 10 s on 16 vCPUs (AMD EPYC).", "HSE06 band edges of a bulk crystal in our DFT code (10 atoms): 11 s on 16 vCPUs (AMD EPYC).", "r²SCAN+rVV10 relaxation of a slab in our DFT code, 6 runs (30 to 80 atoms): 57 to 559 s each on 16 vCPUs (Intel Xeon).", "r²SCAN+rVV10 single point of a slab in our DFT code, 6 runs (30 to 80 atoms): 41 to 421 s each on 16 vCPUs (Intel Xeon)."]}